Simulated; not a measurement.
{"property": "how strain changes a point defect's energies", "host": "crystalline InGaZnO4 with Ga and Zn ordered", "formula": "InGaZnO4", "defect": "W on a site of In", "symbol": "W_In", "method": "Plane-wave PAW DFT, in a supercell of 168 sites with one k-point away from Γ, Gaussian smearing of 0.01 eV and no symmetry, at 0 K and without vibrations, dispersion or spin–orbit coupling. Each charge starts from its own lowest site, structure and spin, which a search of many sites, rebonded shapes and random moves had found in r²SCAN and HSE06, without strain and with an older build. HSE06 relaxed the atoms to 0.005 eV/Å without strain, and to 0.01 at each strain of the series. DD-r²SCAN and r²SCAN each moved the atoms again, without strain. Each method has its own lattice and elastic constants, and its cutoff's middle is 510 eV in HSE06, 570 eV in DD-r²SCAN and 570 eV in r²SCAN. DD-r²SCAN is a dielectric-dependent global hybrid on r²SCAN, whose 24.7% of exact exchange is the inverse of r²SCAN's optical permittivity. Each relaxed cell was searched for lower electronic states, with an open shell's net spin held. A strained one starts from the unstrained structure and magnetic order, so another form may come lower under strain. Dipoles come from the stress less the perfect supercell's, averaged over the defect's own symmetry. Charged formation energies have Kumagai and Oba's correction, with r²SCAN's static permittivity and its slope in the strain. Their dipoles take the band edge's own slope, in place of the program's estimated offset.", "known_error": "Against measurements, and as a share of their mean size, HSE06 missed the volumes of 12 dopants in Si, Ge, GaAs and diamond by 20% on average, the pressure shifts of 16 levels in Si, Ge, GaAs and InP by 19%, and the traceless dipoles of 6 defects in Si and diamond by 26%, with every clear sign right. Most of those levels' shifts are largely the band's own. No other host was checked, and so no oxide or nitride.", "definitions": "Strain and stress are positive in tension. The conventional cell's a lies along x and its b in the plane of x and y, and tensors are listed as xx, yy, zz, yz, xz and xy. The elastic dipole is minus the formation energy's slope in the strain, with the atoms' chemical potentials fixed. The relaxation volume is that energy's slope in the pressure, where 1 Å³ is 6.24 meV/GPa. It's the crystal's change of volume at a fixed number of sites. An atom's listed neighbours are only its nearest, and may leave out bonds that are over about a tenth longer. A charged defect's values depend on where its electrons go, and have the Fermi level tied to the valence band's top unless they name the conduction band. Where a strain splits either edge, dipoles and slopes take its mean, while the series takes the highest valence state and the lowest conduction one. Under biaxial strain the crystal is a film on the named plane with a free face, and under uniaxial stress a bar along the named direction with free sides, both by linear elasticity. The values hold only for the printed form and its copies under the host's symmetry. Any form on an unlike site or along an unlike bond wasn't strained, though it can lie close in energy and have slopes of the other sign.", "notes": ["At the charge +3: The search had doubts of its own about this state, such as a rearranged host or a poor fit to a point charge.", "All the methods share a supercell and k-point that needn't have the host's symmetry. Where an unpaired electron has nearly equal orbitals to choose from, that can pick one or turn the dipole."], "host_crystal": {"space_group": "P2/m", "a_b_c_Å": {"HSE06": [5.751, 3.292, 8.862], "DD-r²SCAN": [5.718, 3.272, 8.774], "r²SCAN": [5.758, 3.296, 8.828]}, "β_in_HSE06_degrees": 103.1, "volume_per_atom_Å3": {"HSE06": 11.67, "DD-r²SCAN": 11.42, "r²SCAN": 11.65}, "bulk_modulus_GPa": {"HSE06": 171, "DD-r²SCAN": 189, "r²SCAN": 176}, "elastic_constants_in_HSE06_GPa": {"C11": 278, "C12": 146, "C13": 133, "C15": 8, "C22": 283, "C23": 132, "C25": -10, "C33": 206, "C35": 2, "C44": 73, "C46": -11, "C55": 71, "C66": 66}, "band_gap_eV": {"HSE06": 3.03, "DD-r²SCAN": 4.2, "r²SCAN": 1.79}, "gap_under_pressure_meV_per_GPa": {"HSE06": 23.1, "DD-r²SCAN": 23.0, "r²SCAN": 19.7}, "dipole_to_add_per_unit_charge_for_the_conduction_band_in_HSE06_eV": [6.1, 8.3, 1.0, 0.0, 0.0, 0.0]}, "states": [{"charge": 3, "net_spin_μB": 0, "structure_in_HSE06": {"point_group_within_0.1_Å": "1", "in_words": "One W has 6 O at 1.84 to 2.06 Å, and lies on a site of In, which in the perfect crystal has 6 neighbours at a mean 2.19 Å. The host's other largest moves are O by 0.57 Å, O by 0.56 Å, In by 0.46 Å and O by 0.41 Å.", "nearest_atoms_Å": ["W 0.00 0.00 0.00", "O 0.62 1.34 1.10", "O 1.56 -0.04 -1.01", "O 0.63 -1.45 1.03", "O -0.87 1.38 -1.12", "O -1.77 -0.04 0.93", "O -0.88 -1.48 -1.13", "In 3.04 1.64 -0.46", "O 2.72 -1.68 2.80", "O 2.98 1.58 -2.84"]}, "Bader_charges_and_volumes_in_HSE06": "W +3.24 e and 8.6 Å³; the perfect host's Ga +1.99 e and 8.0 Å³; the perfect host's In +1.98 e and 11.6 Å³; the perfect host's O -1.33 e and 13.1 Å³; the perfect host's Zn +1.35 e and 9.8 Å³", "elastic_dipole_eV": {"HSE06": [6.7, -5.3, 21.5, -0.2, 0.5, -0.1], "DD-r²SCAN": [6.8, -5.3, 21.4, -0.2, 0.3, -0.2], "r²SCAN": [7.0, -4.1, 21.4, -0.2, -0.3, -0.1]}, "relaxation_volume_Å3": {"HSE06": 10.9, "DD-r²SCAN": 9.3, "r²SCAN": 9.9}, "relaxation_volume_with_the_Fermi_level_at_the_conduction_band_Å3": {"HSE06": 22.0, "DD-r²SCAN": 20.3, "r²SCAN": 19.4}, "slopes_of_the_formation_energy": {"meV_per_%_of_biaxial_strain": {"(0 0 1)": {"HSE06": 262, "DD-r²SCAN": 248, "r²SCAN": 235}}, "meV_per_%_of_strain_under_uniaxial_stress": {"[1 0 0]": {"HSE06": 13, "DD-r²SCAN": 1, "r²SCAN": 4}}}}, {"charge": 2, "net_spin_μB": 1, "structure_in_HSE06": {"point_group_within_0.04_Å": "-1", "in_words": "One W has 6 O at 1.92 to 2.04 Å, and lies on a site of In, which in the perfect crystal has 6 neighbours at a mean 2.19 Å. The largest moments, in μB, are 0.78 on W.", "nearest_atoms_Å": ["W 0.00 0.00 0.00", "O 0.85 1.42 0.97", "O -0.85 -1.42 -0.98", "O -0.91 1.50 -0.98", "O 0.91 -1.50 0.98", "O 1.74 -0.03 -1.08", "O -1.74 0.02 1.08"]}, "Bader_charges_and_volumes_in_HSE06": "W +2.92 e and 9.9 Å³", "elastic_dipole_eV": {"HSE06": [-1.7, -5.9, 9.5, 0.2, 0.0, -1.0], "DD-r²SCAN": [-1.5, -5.6, 9.3, 0.1, -0.2, -1.0], "r²SCAN": [-0.9, -4.6, 9.9, 0.2, -0.5, -0.6]}, "relaxation_volume_Å3": {"HSE06": 3.0, "DD-r²SCAN": 2.4, "r²SCAN": 2.9}, "relaxation_volume_with_the_Fermi_level_at_the_conduction_band_Å3": {"HSE06": 10.4, "DD-r²SCAN": 9.7, "r²SCAN": 9.2}, "slopes_of_the_formation_energy": {"meV_per_%_of_biaxial_strain": {"(0 0 1)": {"HSE06": 198, "DD-r²SCAN": 186, "r²SCAN": 177}}, "meV_per_%_of_strain_under_uniaxial_stress": {"[1 0 0]": {"HSE06": 41, "DD-r²SCAN": 33, "r²SCAN": 34}}}}, {"charge": 1, "net_spin_μB": 2, "structure_in_HSE06": {"point_group_within_0.04_Å": "2/m", "in_words": "One W has 6 O at 2.02 to 2.13 Å, and lies on a site of In, which in the perfect crystal has 6 neighbours at a mean 2.19 Å. The largest moments, in μB, are 1.57 on W.", "nearest_atoms_Å": ["W 0.00 0.00 0.00", "O -0.94 -1.50 -0.97", "O 0.94 -1.51 0.97", "O -0.94 1.51 -0.97", "O 0.94 1.50 0.97", "O 1.83 0.00 -1.08", "O -1.83 0.00 1.08"]}, "Bader_charges_and_volumes_in_HSE06": "W +2.51 e and 11.4 Å³", "elastic_dipole_eV": {"HSE06": [-1.6, -5.7, 2.4, 0.0, 0.1, 0.0], "DD-r²SCAN": [-1.3, -5.6, 2.3, 0.0, -0.1, 0.0], "r²SCAN": [-0.8, -5.0, 2.7, 0.0, -0.2, 0.0]}, "relaxation_volume_Å3": {"HSE06": -0.5, "DD-r²SCAN": -0.5, "r²SCAN": -0.2}, "relaxation_volume_with_the_Fermi_level_at_the_conduction_band_Å3": {"HSE06": 3.2, "DD-r²SCAN": 3.2, "r²SCAN": 2.9}, "slopes_of_the_formation_energy": {"meV_per_%_of_biaxial_strain": {"(0 0 1)": {"HSE06": 104, "DD-r²SCAN": 96, "r²SCAN": 90}}, "meV_per_%_of_strain_under_uniaxial_stress": {"[1 0 0]": {"HSE06": 9, "DD-r²SCAN": 2, "r²SCAN": 1}}}}], "levels": [{"transition": "(+3/+2)", "notes": ["These charges' lowest forms are different centres, on unlike sites. So this level and its shifts hold only if the defect can move from one to the other."], "above_the_valence_band_eV": {"HSE06": 2.08, "DD-r²SCAN": 2.37, "r²SCAN": 1.21}, "growth_of_its_distance_from_the_valence_band_meV_per_GPa": {"HSE06": -49, "DD-r²SCAN": -43, "r²SCAN": -44}, "growth_of_its_distance_from_the_conduction_band_meV_per_GPa": {"HSE06": 72, "DD-r²SCAN": 66, "r²SCAN": 64}}, {"transition": "(+2/+1)", "above_the_valence_band_eV": {"HSE06": 2.64, "DD-r²SCAN": 3.02, "r²SCAN": 1.79}, "growth_of_its_distance_from_the_valence_band_meV_per_GPa": {"HSE06": -22, "DD-r²SCAN": -18, "r²SCAN": -20}, "growth_of_its_distance_from_the_conduction_band_meV_per_GPa": {"HSE06": 45, "DD-r²SCAN": 41, "r²SCAN": 39}}], "agreement_of_the_methods": "Each of the defect's volumes and slopes has 3 methods. Of the 15 that aren't close to zero, they agree on every sign, and their range is a median 13% of the largest size. They agree on the order of the charges' volumes.", "series_in_HSE06": {"hydrostatic_pressure": {"volume_change_%": [-1.5, 0.0, 1.5], "pressure_GPa": [2.68, 0.0, -2.45], "band_gap_eV": [3.092, 3.032, 2.974], "charge_+3": {"change_in_formation_energy_meV": [170, 0, -186], "the_same_at_the_conduction_band_meV": [348, 0, -362], "mean_distance_from_W_to_its_6_nearest_O_Å": [1.931, 1.936, 1.943]}, "charge_+2": {"change_in_formation_energy_meV": [48, 0, -52], "the_same_at_the_conduction_band_meV": [167, 0, -168], "mean_distance_from_W_to_its_6_nearest_O_Å": [1.988, 1.992, 1.997]}, "charge_+1": {"change_in_formation_energy_meV": [-8, 0, 6], "the_same_at_the_conduction_band_meV": [52, 0, -52], "mean_distance_from_W_to_its_6_nearest_O_Å": [2.053, 2.059, 2.064]}, "(+3/+2)_between_different_centres_above_the_valence_band_eV": [1.955, 2.077, 2.212], "(+2/+1)_above_the_valence_band_eV": [2.582, 2.638, 2.695]}, "biaxial_strain_on_(0 0 1)": {"strain_%": [-2.0, -1.0, 0.0, 1.0, 2.0], "stress_GPa": [-5.47, -2.64, 0.0, 2.47, 4.77], "volume_change_per_unit_strain": 0.71, "band_gap_eV": [3.303, 3.166, 3.032, 2.904, 2.783], "rise_of_the_valence_top_beyond_its_mean_slope_meV": [0, 0, 0, -1, -5], "charge_+3": {"change_in_formation_energy_meV": [-624, -292, 0, 248, 446], "the_same_at_the_conduction_band_meV": [187, 109, 0, -138, -302], "mean_distance_from_W_to_its_6_nearest_O_Å": [1.937, 1.937, 1.936, 1.938, 1.939]}, "charge_+2": {"change_in_formation_energy_meV": [-381, -198, 0, 205, 405], "the_same_at_the_conduction_band_meV": [160, 69, 0, -52, -94], "mean_distance_from_W_to_its_6_nearest_O_Å": [1.984, 1.988, 1.992, 1.997, 2.001]}, "charge_+1": {"change_in_formation_energy_meV": [-195, -102, 0, 106, 214], "the_same_at_the_conduction_band_meV": [76, 32, 0, -22, -35], "mean_distance_from_W_to_its_6_nearest_O_Å": [2.048, 2.053, 2.059, 2.064, 2.069]}, "(+3/+2)_between_different_centres_above_the_valence_band_eV": [2.32, 2.171, 2.077, 2.033, 2.036], "(+2/+1)_above_the_valence_band_eV": [2.824, 2.734, 2.638, 2.539, 2.447]}, "uniaxial_stress_along_[1 0 0]": {"strain_%": [-1.0, 0.0, 1.0], "stress_GPa": [-1.73, 0.0, 1.7], "volume_change_per_unit_strain": 0.24, "band_gap_eV": [3.063, 3.032, 3.002], "charge_+3": {"change_in_formation_energy_meV": [-22, 0, 8], "the_same_at_the_conduction_band_meV": [70, 0, -84], "mean_distance_from_W_to_its_6_nearest_O_Å": [1.938, 1.936, 1.936]}, "charge_+2": {"change_in_formation_energy_meV": [-42, 0, 43], "the_same_at_the_conduction_band_meV": [19, 0, -18], "mean_distance_from_W_to_its_6_nearest_O_Å": [1.99, 1.992, 1.995]}, "charge_+1": {"change_in_formation_energy_meV": [-8, 0, 11], "the_same_at_the_conduction_band_meV": [23, 0, -20], "mean_distance_from_W_to_its_6_nearest_O_Å": [2.056, 2.059, 2.061]}, "(+3/+2)_between_different_centres_above_the_valence_band_eV": [2.056, 2.077, 2.112], "(+2/+1)_above_the_valence_band_eV": [2.672, 2.638, 2.605]}}, "run_times": ["HSE06 relaxation and search for lower states of the perfect supercell, in the DFT code (168 atoms): 39 s on one H100.", "HSE06 relaxation and search for lower states, in the DFT code, 3 runs (168 atoms): 31 to 54 s each on one H200.", "HSE06 relaxations and searches for lower states under strain of the perfect supercell, in the DFT code, 3 runs (168 atoms): 62 to 110 s each on one H200.", "HSE06 relaxations and searches for lower states under strain, in the DFT code, 3 runs (168 atoms): 274 to 369 s each on one H200.", "DD-r²SCAN relaxation and search for lower states of the perfect supercell, in the DFT code (168 atoms): 48 s on one H200.", "DD-r²SCAN relaxation and search for lower states, in the DFT code, 3 runs (168 atoms): 47 to 83 s each on one H200.", "r²SCAN relaxation and search for lower states of the perfect supercell, in the DFT code (168 atoms): 88 s on 16 vCPUs (AMD EPYC).", "r²SCAN relaxation and search for lower states, in the DFT code, 3 runs (168 atoms): 119 to 277 s each on 16 vCPUs (AMD EPYC)."]}